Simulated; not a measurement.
{"material": "amorphous Si₈₁Sc₁₉ oxide", "family": "silicate, aluminate and oxynitride glasses", "design": {"Al": 0, "Mg": 0, "Sr": 0, "La": 0, "Y": 0, "Sc": 19, "Ta": 0, "Ti": 0, "nitrogen": 0}, "nominal_atomic_percent": {"Si": 27.88, "Sc": 6.54, "O": 65.58}, "method": "One small cell of this glass, which a learned potential quenched from the melt. r²SCAN in the DFT code relaxed the atoms without spin, in a cell whose volume the potential had set, and HSE06 was run on the result. A gap lies between a cell's highest filled and lowest empty levels at Γ, so tail and defect states count. The formation energy is from the elements' crystals and O₂ and N₂ molecules, with no correction. The quench is many orders of magnitude faster than any real melt's, and the glass has no hydrogen or pores, so a deposited film may be denser or lighter. This composition may crystallise or unmix when it is really melted.", "check_against_measurements": "None of these values has been checked against measurements.", "atoms_in_the_cell": {"O": 53, "Sc": 6, "Si": 22}, "shows_crystalline_order": false, "formation_energy_ev_per_atom": -3.028, "r2scan_gap_ev": 4.372, "hse06_gap_ev": 5.75, "relaxation": {"converged": true, "steps": 9, "energy_change_ev": -0.129, "largest_force_left_ev_per_angstrom": 0.033}, "structure_from_the_learned_potential": {"cubic_cell_side_angstrom": 10.607, "positions_angstrom": {"O": [[8.196, 7.914, 9.58], [5.429, 3.783, 10.229], [10.579, 4.657, 10.166], [0.668, 9.835, 8.902], [0.877, 0.551, 0.533], [6.174, 1.473, 4.144], [5.738, 2.926, 7.664], [2.487, 6.205, 6.226], [5.813, 7.219, 2.725], [7.383, 7.416, 7.155], [9.877, 9.175, 0.442], [5.549, 5.37, 6.943], [9.185, 1.54, 1.36], [0.297, 0.354, 3.146], [2.137, 6.439, 9.804], [9.656, 1.373, 8.454], [3.895, 2.512, 1.418], [6.558, 9.655, 8.31], [1.896, 8.755, 0.394], [2.71, 3.826, 3.25], [3.505, 6.506, 3.806], [3.755, 7.165, 1.289], [1.6, 4.556, 8.153], [8.41, 2.664, 3.583], [8.803, 7.002, 1.497], [8.938, 9.686, 7.655], [6.55, 2.63, 1.693], [4.957, 4.84, 2.031], [7.241, 1.91, 9.528], [1.627, 3.746, 5.681], [1.196, 6.435, 1.589], [0.961, 2.647, 1.852], [6.75, 3.728, 5.319], [2.785, 8.722, 5.276], [10.535, 5.654, 6.195], [0.471, 0.122, 6.418], [8.681, 3.946, 1.133], [8.003, 1.539, 6.048], [5.25, 7.434, 8.615], [4.795, 10.184, 2.823], [4.734, 9.502, 10.27], [3.942, 9.483, 7.679], [4.169, 3.551, 5.529], [7.801, 4.233, 8.91], [4.889, 10.344, 5.462], [0.923, 7.264, 4.387], [5.033, 7.73, 6.013], [8.899, 7.186, 4.597], [10.156, 5.14, 3.551], [7.327, 8.998, 1.28], [2.376, 4.124, 0.307], [2.591, 1.543, 4.655], [7.03, 9.549, 4.101]], "Sc": [[9.177, 3.165, 9.808], [1.424, 0.022, 4.735], [5.273, 8.932, 1.445], [7.68, 7.914, 3.266], [7.676, 0.931, 7.836], [10.086, 5.421, 1.636]], "Si": [[0.151, 1.222, 1.82], [4.492, 6.31, 2.527], [0.7, 9.699, 10.513], [10.36, 0.019, 7.829], [2.468, 3.27, 1.723], [7.382, 2.315, 4.797], [5.821, 6.912, 7.172], [2.795, 3.123, 4.742], [5.508, 3.886, 6.331], [8.148, 2.687, 1.996], [5.23, 3.435, 1.207], [5.037, 9.054, 8.805], [2.213, 7.195, 0.64], [4.17, 9.093, 6.118], [10.209, 6.271, 4.68], [6.488, 3.315, 9.094], [8.554, 8.275, 0.524], [7.849, 8.571, 8.165], [5.754, 10.525, 4.074], [1.528, 4.92, 9.747], [1.382, 5.032, 6.607], [2.443, 7.112, 4.875]]}}, "structure_relaxed_by_dft": {"cubic_cell_side_angstrom": 10.607, "positions_angstrom": {"O": [[8.171, 7.869, 9.614], [5.407, 3.767, 10.254], [10.579, 4.707, 10.158], [0.701, 9.767, 8.894], [0.825, 0.53, 0.496], [6.165, 1.5, 4.084], [5.679, 3.015, 7.681], [2.508, 6.204, 6.238], [5.812, 7.243, 2.727], [7.416, 7.359, 7.173], [9.902, 9.091, 0.442], [5.503, 5.414, 6.856], [9.175, 1.48, 1.46], [0.335, 0.251, 3.128], [2.147, 6.443, 9.825], [9.678, 1.308, 8.423], [3.903, 2.506, 1.463], [6.578, 9.623, 8.304], [1.931, 8.761, 0.413], [2.666, 3.852, 3.246], [3.519, 6.497, 3.819], [3.756, 7.157, 1.301], [1.616, 4.56, 8.173], [8.403, 2.709, 3.611], [8.772, 7.001, 1.561], [8.965, 9.615, 7.681], [6.568, 2.628, 1.696], [4.964, 4.835, 2.056], [7.291, 1.997, 9.448], [1.605, 3.764, 5.685], [1.162, 6.471, 1.605], [0.995, 2.564, 1.881], [6.735, 3.738, 5.327], [2.821, 8.721, 5.255], [10.55, 5.674, 6.227], [0.483, 0.036, 6.412], [8.716, 3.907, 1.124], [7.92, 1.528, 6.061], [5.235, 7.434, 8.568], [4.821, 10.2, 2.75], [4.726, 9.498, 10.235], [3.969, 9.513, 7.632], [4.148, 3.529, 5.495], [7.722, 4.369, 8.957], [4.852, 10.393, 5.383], [0.938, 7.251, 4.402], [5.133, 7.809, 5.969], [8.907, 7.214, 4.635], [10.137, 5.151, 3.576], [7.331, 9.019, 1.288], [2.353, 4.13, 0.342], [2.538, 1.557, 4.618], [7.027, 9.572, 4.101]], "Sc": [[9.133, 3.3, 9.767], [1.434, 10.607, 4.721], [5.299, 8.927, 1.412], [7.678, 7.931, 3.31], [7.732, 0.883, 7.845], [10.072, 5.442, 1.669]], "Si": [[0.154, 1.164, 1.831], [4.507, 6.316, 2.537], [0.7, 9.658, 10.506], [10.39, 10.56, 7.827], [2.464, 3.247, 1.732], [7.354, 2.332, 4.795], [5.839, 6.926, 7.136], [2.754, 3.14, 4.731], [5.473, 3.902, 6.31], [8.168, 2.671, 2.016], [5.232, 3.426, 1.233], [5.031, 9.048, 8.774], [2.208, 7.19, 0.667], [4.205, 9.128, 6.073], [10.208, 6.282, 4.71], [6.456, 3.367, 9.088], [8.54, 8.245, 0.55], [7.861, 8.525, 8.187], [5.755, 10.55, 4.017], [1.531, 4.936, 9.766], [1.395, 5.048, 6.632], [2.458, 7.107, 4.887]]}}, "run_times": ["a learned potential's quench at 7 K/ps in LAMMPS, 4 melts to a run, 4 runs (398 to 401 atoms): 3,461 to 4,373 s each on 4 vCPUs (AMD EPYC).", "a learned potential's quench of 6 small cells in LAMMPS (81 atoms): 253 s on 4 vCPUs (AMD EPYC).", "r²SCAN relaxation, 6 runs (79 to 81 atoms): 46 to 126 s each on 16 vCPUs (Intel Xeon).", "r²SCAN single point, 6 runs (79 to 81 atoms): 7 to 15 s each on 16 vCPUs (Intel Xeon).", "HSE06 single point, 6 runs (79 to 81 atoms): 18 to 30 s each on 16 vCPUs (AMD EPYC, Intel Xeon)."]}